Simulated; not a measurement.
{"series": "Pairs of La on a site of Hf with a defect on a site of Hf in monoclinic HfO2, at the charge +1", "what_changes": "the partner", "about": "These values are gathered from the members' own records, and the series may have further members that aren't given here. A pair of members is compared in the methods that have both. The methods disagree on it if two put it in opposite orders, each by more than any stated margin, and it's otherwise too close to tell if one is within that margin. Signs are counted likewise. A percentage is null where the mean size is within the margin. Agreement between methods doesn't show that they're right.", "quantities": [{"quantity": "the relaxation volume with the Fermi level tied to the conduction band's edge, in Å³", "methods_and_checks": ["Plane-wave PAW DFT, from supercells' stresses, with each method on its own lattice. Against measurements, and as a share of their mean size, HSE06 missed the volumes of 12 dopants in Si, Ge, GaAs and diamond by 20% on average, the pressure shifts of 16 levels in Si, Ge, GaAs and InP by 19%, and the traceless dipoles of 6 defects in Si and diamond by 26%, with every clear sign right. Most of those levels' shifts are largely the band's own. No other host was checked, and so no oxide or nitride."], "members": [{"member": "Nb on a site of Hf", "HSE06": 11.0, "DD-r²SCAN": 11.0, "r²SCAN": 11.2}, {"member": "Ta on a site of Hf", "HSE06": 11.2, "DD-r²SCAN": 11.0, "r²SCAN": 11.2}, {"member": "W on a site of Hf", "HSE06": 9.2, "DD-r²SCAN": 9.1, "r²SCAN": 9.3}], "agreement": {"margin": 0.7, "all methods": {"on_each_member's_sign": {"agree": 3, "disagree": 0}, "on_each_pair's_order": {"agree": 2, "disagree": 0, "too_close_to_tell": 1}}, "DD-r²SCAN against HSE06": {"on_each_member's_sign": {"agree": 3, "disagree": 0}, "on_each_pair's_order": {"agree": 2, "disagree": 0, "too_close_to_tell": 1}, "mean_difference": -0.1, "mean_absolute_difference_as_percent_of_the_mean_size": 1.0, "mean_absolute_difference_in_changes_between_members_as_percent_of_their_mean_size": 10.0}, "r²SCAN against HSE06": {"on_each_member's_sign": {"agree": 3, "disagree": 0}, "on_each_pair's_order": {"agree": 2, "disagree": 0, "too_close_to_tell": 1}, "mean_difference": 0.1, "mean_absolute_difference_as_percent_of_the_mean_size": 1.0, "mean_absolute_difference_in_changes_between_members_as_percent_of_their_mean_size": 10.0}}}]}